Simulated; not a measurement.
{"material": "perovskite CaTiO₃ with 6 Sr for Ca and 6 Zr for Ti in 8 formula units, with its cations in a quasi-random order, stress-free", "wanted": "its energy against competing phases", "series": ["perovskite ATiO₃ with 6 Sr for A and 6 Zr for Ti in 8 formula units, with its cations in a quasi-random order, stress-free: A changes", "perovskite CaTiO₃ with n times 1 Sr for Ca and 1 Zr for Ti, with its cations in a quasi-random order, stress-free: the share changes", "perovskite CaTiO₃ with 6 M for Ca and 6 Zr for Ti in 8 formula units, with its cations in a quasi-random order, stress-free: M changes", "perovskite CaTiO₃ with 6 Sr for Ca and 6 M for Ti in 8 formula units, with its cations in a quasi-random order, stress-free: M changes", "perovskite CaTiO₃ with 6 Sr for Ca in 8 formula units, made neutral, with its cations in a quasi-random order, stress-free: what makes it neutral changes"], "method": "Plane-wave PAW DFT in VASP 6.6.1 (a patched build, r10), at 0 K and without spin, in a neutral periodic cell, Ca₂Sr₆Ti₂Zr₆O₂₄. It has a cutoff of 600 eV, mostly the GW potentials, a correction for Pulay stress, and 8 k-points, moved a quarter of a step off Γ. Its cations' order is the one in that cell whose pair correlations are nearest to a random alloy's. The learned potential PET-MAD searched for distortions from 34 shaken starts, and PBEsol relaxed its lowest 3 minima and went on from the lowest. As the cell repeats, its remaining Ca and Ti atoms form endless rows of sites under 4 Å apart. Each functional relaxed the atoms and the lattice itself, and went on downhill wherever a vibration at Γ was unstable, alone or with a strain, whose stiffness was taken from the learned potential. So only distortions with this cell's period were tried. Each other phase has its own search and relaxations, in a cell and on a k-mesh of its own. HSE06's energies are for the r²SCAN+rVV10 structures, as PBEsol's on a fine k-mesh plus the hybrid's change from it on a coarse one.", "definitions": "A formula unit is that of the undoped host, CaTiO₃, with its share of any added or missing atoms. Energies have no zero-point or thermal part, and no surfaces. A cell's framework is the bonds of the cations on Ti's sites, up to 1.3 times each one's mean length. The cell counts as its phase while it keeps most of the ideal framework's bonds, gains few others, and keeps roughly its shape, so it may be tilted, distorted, or rebuilt around a dopant. Coordinations are Hoppe's effective ones. Other compounds of these elements, which weren't tried, may lie lower.", "known_errors": ["These energies have no check against measurements for such oxides.", "In four cases, finer k-meshes moved these energies by up to 1.5 meV per formula unit (6% of that difference), and HSE06's by up to 4 meV (1% of that one).", "A doped cell is one arrangement, and not an average over them. So the arrangement, and the cell's shape, can decide the sign of a change, and of a trend with the share.", "The learned potential slightly favours polar forms. Of the first 135 cells that were searched again from another seed, two ended lower, by 1 and 4 meV per formula unit. "], "a_formula_unit_could_split_into": {"perovskite CaTiO₃": 0.25, "perovskite SrZrO₃": 0.75}, "its energy over the compounds into which it could split, in meV per formula unit": {"methods_agree_on_the_sign": "yes"}, "each_phase_in_r²SCAN+rVV10": {"perovskite": {"space_group": "P1", "a_b_c_A": [4.026, 4.06, 4.017], "volume_per_formula_unit_A3": 65.65, "mean_bond_A_and_coordination": {"Ca": [2.458, 6.0], "Sr": [2.677, 8.5], "Zr": [2.088, 6.0], "Ti": [1.947, 5.3]}, "framework's_bonds": {"ideal": 48, "lost": 0, "new": 0}, "largest_shift_from_an_ideal_site_A": 0.63, "HSE06_gap_eV": 4.69}, "perovskite CaTiO₃": {"space_group": "Pnma", "a_b_c_A": [3.813, 3.813, 3.802], "volume_per_formula_unit_A3": 55.25, "mean_bond_A_and_coordination": {"Ca": [2.462, 7.7], "Ti": [1.953, 6.0]}, "framework's_bonds": {"ideal": 24, "lost": 0, "new": 0}, "largest_shift_from_an_ideal_site_A": 0.44, "HSE06_gap_eV": 3.97}, "perovskite SrZrO₃": {"space_group": "Pnma", "a_b_c_A": [4.103, 4.103, 4.095], "volume_per_formula_unit_A3": 68.93, "mean_bond_A_and_coordination": {"Sr": [2.671, 7.8], "Zr": [2.097, 6.0]}, "framework's_bonds": {"ideal": 24, "lost": 0, "new": 0}, "largest_shift_from_an_ideal_site_A": 0.45, "HSE06_gap_eV": 5.35}}, "run_times": ["a search with the learned potential PET-MAD, 3 runs (20 to 40 atoms): 70 to 179 s each on 16 vCPUs (AMD EPYC, Intel Xeon).", "PBEsol relaxation in VASP, 4 runs (40 atoms): 394 to 504 s each on 32 vCPUs (AMD EPYC, Intel Xeon).", "PBEsol forces on displaced atoms in VASP, 13 runs (40 atoms): 1,265 to 2,583 s each on 32 vCPUs (AMD EPYC, Intel Xeon).", "r²SCAN+rVV10 relaxation in VASP (40 atoms): 1,848 s on 32 vCPUs (AMD EPYC).", "PBEsol permittivity and Born charges by perturbation theory in VASP, 2 runs (40 atoms): 1,440 to 1,974 s each on 32 vCPUs (AMD EPYC, Intel Xeon).", "r²SCAN+rVV10 forces on displaced atoms in VASP, 7 runs (40 atoms): 779 to 1,512 s each on 32 vCPUs (AMD EPYC, Intel Xeon).", "r²SCAN+rVV10 relaxation under constant forces in VASP, 2 runs (40 atoms): 1,174 to 1,939 s each on 32 vCPUs (AMD EPYC, Intel Xeon).", "r²SCAN+rVV10 levels on a fine mesh in VASP (40 atoms): 1,143 s on 32 vCPUs (AMD EPYC).", "PBEsol relaxation under constant forces in VASP, 2 runs (40 atoms): 439 to 633 s each on 32 vCPUs (AMD EPYC).", "PBEsol levels on a fine mesh in VASP, 2 runs (40 atoms): 557 to 911 s each on 32 vCPUs (AMD EPYC).", "LDA relaxation in VASP (40 atoms): 415 s on 32 vCPUs (AMD EPYC).", "LDA forces on displaced atoms in VASP, 3 runs (40 atoms): 1,187 to 1,203 s each on 32 vCPUs (AMD EPYC, Intel Xeon).", "LDA permittivity and Born charges by perturbation theory in VASP (40 atoms): 1,062 s on 32 vCPUs (AMD EPYC).", "LDA relaxation under constant forces in VASP, 2 runs (40 atoms): 430 to 433 s each on 32 vCPUs (Intel Xeon).", "LDA levels on a fine mesh in VASP (40 atoms): 558 s on 32 vCPUs (AMD EPYC).", "HSE06 single point in VASP, 3 runs (20 to 40 atoms): 455 to 979 s each on 32 vCPUs (AMD EPYC, Intel Xeon).", "dielectric-dependent hybrid single point in VASP (40 atoms): 1,176 s on 32 vCPUs (AMD EPYC).", "PBEsol relaxation in VASP, 4 runs (20 atoms): 103 to 218 s each on 16 vCPUs (AMD EPYC, Intel Xeon).", "PBEsol forces on displaced atoms in VASP, 4 runs (20 atoms): 511 to 692 s each on 16 vCPUs (AMD EPYC, Intel Xeon).", "r²SCAN+rVV10 relaxation in VASP, 2 runs (20 atoms): 630 to 877 s each on 16 vCPUs (AMD EPYC).", "PBEsol permittivity and Born charges by perturbation theory in VASP, 2 runs (20 atoms): 721 to 872 s each on 16 vCPUs (AMD EPYC).", "r²SCAN+rVV10 forces on displaced atoms in VASP, 5 runs (20 atoms): 498 to 1,066 s each on 16 vCPUs (AMD EPYC, Intel Xeon).", "LDA relaxation in VASP, 2 runs (20 atoms): 141 to 265 s each on 16 vCPUs (AMD EPYC).", "LDA forces on displaced atoms in VASP, 4 runs (20 atoms): 151 to 689 s each on 16 vCPUs (AMD EPYC).", "PBEsol levels on a fine mesh in VASP, 2 runs (20 atoms): 107 to 223 s each on 16 vCPUs (AMD EPYC, Intel Xeon)."]}